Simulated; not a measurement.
{"formula": "AlPTe4", "space_group": "P-42c", "property": "effective masses", "method": {"name": "r²SCAN+rVV10 without spin–orbit coupling or phonons, as the bare bands' conductivity masses, averaged over each edge's carriers at 300 K", "program": "The DFT code and BoltzTraP2 26.3.1", "known_error": "In our tests against HSE06 with spin–orbit coupling, r²SCAN's mean masses were 8% off for the electrons of 12 semiconductors and 13% off for the holes of nine, which were mostly too light."}, "notes": ["A carrier's mass is the harmonic mean over directions.", "The distance to the next band is the least at one k-point, among the states within 0.1 eV of the edge.", "Spin–orbit coupling on its heavy atoms can change the masses markedly.", "The remaining notes are on the crystal's structure and ground state.", "Without spin–orbit coupling, a narrow gap in r²SCAN+rVV10 of a compound of Sb, Te, Hg or Tl can be too wide as well as too narrow."], "caution": "The crystal's structure or ground state is in some doubt; see the notes after the results.", "values": {"electron_mass_mₑ": 0.5, "electron_masses_by_direction_mₑ": {"in the ab plane": 0.57, "along c": 0.41}, "electron_density_of_states_mass_mₑ": 0.49, "effective_density_of_conduction_states_at_300_K_per_cm3": 8.6e+18, "conduction_bottom_at": "Γ", "distance_to_the_next_conduction_band_eV": 1.12, "hole_mass_mₑ": 0.77, "hole_masses_by_direction_mₑ": {"in the ab plane": 1.9, "along c": 0.36}, "hole_density_of_states_mass_mₑ": 1.1, "effective_density_of_valence_states_at_300_K_per_cm3": 2.8e+19, "valence_top_at": "Γ", "distance_to_the_next_valence_band_eV": 0.2}, "structure": {"cell": {"a": 6.741, "c": 9.166}, "sites": [["Al", "2a", 0, 0, 0.25], ["P", "2b", 0.5, 0, 0.25], ["Te", "8n", 0.1922, 0.2603, 0.5922]], "relaxed_in": "r²SCAN+rVV10", "starting_structure": "a guess, made by putting other elements into another crystal's structure, and relaxing or resizing it with learned potentials"}, "ground_state": {"method": "r²SCAN+rVV10", "program": "dft", "energy_above_hull_meV_per_atom": 109, "magnetic_order": "none"}, "notes_on_the_results": {"notes": ["The remaining notes are on the crystal's structure and ground state.", "Learned potentials relaxed some other structures of this formula and put them higher, and DFT didn't calculate them, so one may still be lower."]}, "run_times": {"this_property": ["r²SCAN+rVV10 single point with band energies, 6 runs (12 atoms, 64 k-points): from 10 s (bands at 24 k-points) to 35 s (bands at 320 k-points) on 16 vCPUs (AMD EPYC), summing to 2.3 min.", "BoltzTraP2, band interpolation and Boltzmann transport (12 atoms, 4 bands, 354 irreducible k-points): 7 s on 4 vCPUs (AMD EPYC).", "Together these used 37 vCPU-minutes."]}}